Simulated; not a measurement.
{"formula": "Y2Se2S", "space_group": "Cmcm", "property": "quasiparticle band gap", "method": {"name": "G₀W₀ from r²SCAN, without phonons or spin–orbit coupling, but for the values that name the coupling", "program": "dft", "known_error": "In our tests on 44 semiconductors without heavy atoms, none an oxide, G₀W₀ from r²SCAN missed the measured band gap by 0.15 eV on average, and was more often too wide."}, "notes": ["For the gap with spin–orbit coupling, each band edge is moved as the coupling moves it in r²SCAN.", "The DFT code gives the quasiparticle levels, and our own scripts extrapolate them in plane waves and k-points and interpolate them onto a denser mesh of k-points.", "Coordinates of k are in the reciprocal axes of the conventional cell."], "caution": "Some of these results are doubtful; see the notes after them.", "structure": {"cell": {"a": 3.969, "b": 13.076, "c": 9.535}, "sites": [["Y", "4a", 0, 0, 0], ["Y", "4c", 0, 0.2622, 0.25], ["Se", "8f", 0, 0.3521, 0.5669], ["S", "4c", 0, 0.9044, 0.25]], "relaxed_in": "r²SCAN", "starting_structure": "a guess, made by putting other elements into another crystal's structure, and relaxing or resizing it with learned potentials"}, "values": {"band_gap_eV": 1.78, "gap_type": "indirect", "valence_top_at": "Γ", "conduction_bottom_at": "zone-boundary point k = (0, 1, 0)", "least_direct_gap_eV": 2.26, "least_direct_gap_at": "near k = (0, 0.69, 0)", "numerical_error_eV": 0.06, "quasiparticle_weight_at_valence_top": 0.78, "quasiparticle_weight_at_conduction_bottom": 0.79, "gap_between_the_same_states_in_r²SCAN_eV": 0.91, "gap_between_the_same_states_with_bare_exchange_eV": 7.1, "band_gap_with_spin_orbit_eV": 1.76, "least_direct_gap_with_spin_orbit_eV": 2.25}, "ground_state": {"method": "r²SCAN", "program": "dft", "energy_above_hull_meV_per_atom": 13, "band_gap_eV": 0.91, "magnetic_order": "none"}, "notes_on_the_results": {"notes": ["Those differ slightly, which adds to the error of any difference between the runs, and can by itself fail a check.", "On 48 k-points, with the screening and the empty bands cut off at 100 eV, G₀W₀'s gap is an unconverged 1.57 eV. Extrapolating the mesh, from 24 and 48 points, changes that by +0.01 eV. Extrapolating the basis, by runs with harder PAW files and cutoffs of up to 260 eV on a coarser mesh, and by a remainder that is fitted to higher cutoffs in small cells, changes it by +0.21 eV. The numerical error is about ±0.06 eV, mostly from the basis."]}, "run_times": {"this_property": ["G₀W₀@r²SCAN quasiparticle energies with their ground state, 2 runs (10 atoms, 622 bands, 100 eV screening cutoff): 12 s (4 k-points) and 74 s (24 k-points) on 4 vCPUs (Intel Xeon).", "G₀W₀@r²SCAN quasiparticle energies with their ground state (10 atoms, 48 k-points, 622 bands, 100 eV screening cutoff): 32 s on 16 vCPUs (AMD EPYC).", "G₀W₀@r²SCAN quasiparticle energies with their ground state, 2 runs (10 atoms, 4 k-points): 1.7 min (664 bands, 105 eV screening cutoff) and 12 min (1,251 bands, 165 eV screening cutoff) on 4 vCPUs.", "G₀W₀@r²SCAN quasiparticle energies with their ground state (10 atoms, 4 k-points, 2,415 bands, 260 eV screening cutoff): 7.0 min on 16 vCPUs (AMD EPYC).", "r²SCAN single point with band energies, 2 runs (10 atoms, 96 k-points): 12 s (bands at 11 k-points) and 18 s (bands at 1 k-point) on 4 vCPUs.", "r²SCAN+SOC single point with band energies (10 atoms, 81 k-points, with a search for the band edges over many further k-points): 13 s on 16 vCPUs (AMD EPYC).", "Together these used 3.1 vCPU-hours."]}}